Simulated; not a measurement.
{"formula": "BaLa4", "space_group": "I4/mmm", "property": "relaxed structure and formation energy", "method": {"name": "r²SCAN", "program": "dft", "known_error": "On alloys and other crystals with few anions or none in our tests, it missed measured formation enthalpies by 0.05 eV per atom and volumes by 1.5% on average. Its competing phases and elements may have used any of our builds. Put on one zero, their energies agreed within 0.13 meV per atom in nine of ten, but about one magnetic run in fifty ended in another state."}, "notes": ["A learned potential took the relaxation's first steps, and DFT finished it. No distortion of lower symmetry was looked for, except any that an order of spins or orbitals brings, so the crystal may be unstable against one.", "The hull is built from a list of measured and predicted phases of these elements, in the same method. Most of those were relaxed by a learned potential and then loosely by DFT, which in a few left the potential's cell as it was.", "The states at the Fermi level are averaged over about 0.1 eV.", "A label such as La1 counts that element's sites, in the structure's order.", "Our list of phases has no other structure of this formula, so none was compared.", "r²SCAN can give a metal moments that are too large, or that the real one lacks, and can choose the wrong order."], "caution": "Some of these results are doubtful; see the notes after them.", "structure": {"cell": {"a": 3.824, "c": 29.336}, "sites": [["Ba", "2a", 0, 0, 0], ["La", "4e", 0, 0, 0.2055], ["La", "4e", 0, 0, 0.3818]], "relaxed_in": "r²SCAN", "before_relaxation": {"source": "a guess, made by putting other elements into another crystal's structure, and relaxing or resizing it with learned potentials", "space_group": "I4/mmm", "cell": {"a": 3.809, "c": 27.78}, "sites": [["Ba", "2a", 0, 0, 0], ["La", "4e", 0, 0, 0.1983], ["La", "4e", 0, 0, 0.387]]}}, "values": {"formation_energy_eV_per_atom": 0.043, "energy_above_hull_meV_per_atom": 43, "cohesive_energy_eV_per_atom": 3.51, "band_gap_eV": 0.0, "states_at_fermi_level_per_eV_per_atom": 1.07, "unenhanced_sommerfeld_coefficient_mJ_per_K2_per_mol_of_atoms": 2.51, "density_g_per_cm3": 5.37, "volume_Å3_per_atom": 42.89, "magnetic_order": "antiferromagnetic", "kind_of_order_is_decided_in_this_method": false, "net_moment_μB_per_formula_unit": 0.0, "dimensions_of_bonding": 3, "is_polar": false, "nearest_neighbours_Å": {"La–La": 3.72, "Ba–Ba": 3.82}, "neighbours": {"Ba": "4 Ba at 3.82 Å and 8 La at 4.40 Å [distorted cuboctahedron]", "La1": "12 La (4 at 3.72, 4 at 3.76 and 4 at 3.82 Å) [cuboctahedron]", "La2": "8 La (4 at 3.72 and 4 at 3.82 Å) and 4 Ba at 4.40 Å [cuboctahedron]"}, "lowest_mixture_of_other_formulas": [{"formula": "La", "share_of_atoms": 0.8}, {"formula": "Ba", "share_of_atoms": 0.2}], "energy_above_that_mixture_meV_per_atom": 43}, "notes_on_the_results": {"notes": ["The formation energy is relative to bcc Ba and double hcp La.", "The magnetic order is undecided, since the lowest states are too close to rank with confidence."]}, "run_times": {"relaxation_and_ground_state": ["The learned potential PET-MAD, first guess at the structure, which DFT may not use (5 atoms): 12 s on 4 vCPUs (AMD EPYC).", "r²SCAN single point, 9 runs: from 12 s (5 atoms, 49 k-points, spin-polarised) to 95 s (10 atoms, 100 k-points, spin-polarised, light settings) on 4 vCPUs, summing to 6.4 min.", "r²SCAN single point, 3 runs (spin-polarised, light settings): from 15 s (10 atoms, 100 k-points) to 56 s (20 atoms, 128 k-points) on 16 vCPUs (AMD EPYC), summing to 1.7 min.", "r²SCAN relaxation, 8 runs (spin-polarised): from 11 s (5 atoms, 200 k-points, 2 steps) to 67 s (10 atoms, 324 k-points, 2 steps) on 16 vCPUs (AMD EPYC), summing to 4.4 min.", "r²SCAN single point (5 atoms, 243 k-points, spin-polarised, light settings): 4.0 min on 4 vCPUs (Intel Xeon).", "r²SCAN single point with band energies (10 atoms, 324 k-points, bands at 77 k-points, spin-polarised): 63 s on 16 vCPUs (AMD EPYC).", "Together these used 2.6 vCPU-hours."]}}